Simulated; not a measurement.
{"formula": "BaMnS3", "space_group": "C2/c", "property": "altermagnetism and spin splitting", "method": {"name": "r²SCAN", "program": "dft", "known_error": "Its classing of a given order agreed with a second analysis for all 137 antiferromagnets in our tests, so it is as sure as the calculated order and structure."}, "notes": ["The remaining notes are on the crystal's structure and ground state.", "r²SCAN can choose the wrong magnetic order, or give one to a crystal that really has none."], "caution": "The crystal's structure or ground state is in some doubt; see the notes after the results.", "structure": {"cell": {"a": 6.718, "b": 11.579, "c": 5.799, "beta": 95.7}, "sites": [["Ba", "4e", 0, 0.3317, 0.25], ["Mn", "4a", 0, 0, 0], ["S", "4e", 0, 0.8402, 0.25], ["S", "8f", 0.2393, 0.0787, 0.2778]], "relaxed_in": "r²SCAN", "starting_structure": "a guess, made by putting other elements into another crystal's structure, and relaxing or resizing it with learned potentials"}, "values": {"is_altermagnet": false, "largest_spin_moment_within_a_sphere_μB": 2.91, "best_other_order_less_best_altermagnet_meV_per_magnetic_atom": -7.9}, "ground_state": {"method": "r²SCAN", "program": "dft", "energy_above_hull_meV_per_atom": 0, "magnetic_order": "antiferromagnetic"}, "notes_on_the_results": {"notes": ["In the calculated order, spins are opposed in all of the Mn–Mn pairs at 2.90 Å. The real crystal's pattern can be another.", "It isn't an altermagnet, since a translation takes one spin's atoms to the other's, which makes the two spins' bands the same at every k-point. Of the orders that were searched, the best altermagnet lies 7.9 meV per Mn higher. That compares the best order of each sort on the structure and k-points of the search's rougher runs, and so leaves out what each gains by relaxing. The two oppose about the same shares of the near pairs of spins, so a list of orders by those shares may show them as one.", "The remaining notes are on the crystal's structure and ground state.", "The crystal's relaxation began in space group Cc with 10 atoms in the primitive cell, and ended within 0.03 Å of the higher symmetry of space group C2/c.", "Without a U, the gap in r²SCAN of a compound with moments on an open d shell can be several times too narrow."]}}